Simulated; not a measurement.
{"formula": "Sc5NiGa2", "space_group": "Pbam", "property": "Bader charges", "method": {"name": "r²SCAN, with Bader's analysis of the density", "program": "our DFT code", "known_error": "In our tests on over 100 crystals, our DFT code's and VASP's mean charges of an element differed by 0.01 e in the median, and by about 0.3 e at most, in perchlorates, where our DFT code's match a calculation with all the electrons."}, "notes": ["A Bader charge is not an oxidation state: in a salt it's usually smaller, and in an alloy it also counts how the atoms share the space.", "Our own script averages the atoms' charges, and gives any maximum of the density on a bond between two like atoms of a non-metal or metalloid to those atoms.", "Electrons between the atoms, as in an electride, count as an atom's unless the density has a maximum there."], "structure": {"cell": {"a": 6.319, "b": 11.355, "c": 4.381}, "sites": [["Sc", "2a", 0, 0, 0], ["Sc", "4g", 0.1268, 0.2848, 0], ["Sc", "4h", 0.1799, 0.5863, 0.5], ["Ni", "2c", 0, 0.5, 0], ["Ga", "4h", 0.1105, 0.8416, 0.5]], "relaxed_in": "r²SCAN", "starting_structure": "a guess, made by putting other elements into a known structure and scaling its cell"}, "values": {"mean_charges_e": {"Sc": 1.36, "Ni": -2.52, "Ga": -2.15}, "mean_basin_volumes_Å3": {"Sc": 13.0, "Ni": 29.7, "Ga": 31.3}}, "ground_state": {"method": "r²SCAN", "program": "our DFT code", "energy_above_hull_meV_per_atom": 56, "magnetic_order": "none"}, "run_times": {"this_property": ["Our DFT code, r²SCAN single point with Bader charges (16 atoms, 288 k-points): 42 s on 16 vCPUs (Intel Xeon)."]}}